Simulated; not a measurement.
{"formula": "Y2Sc2Si2N", "space_group": "I4/mmm", "property": "orbital make-up of the electronic states", "method": {"name": "r²SCAN, with Löwdin's projections of the states", "program": "our DFT code", "known_error": "In our tests on 61 crystals, our DFT code and VASP agreed within 0.05 eV on a centre and 1 point on a share nine times in ten, but another choice of orbitals often changes a share by 10 to 60% of itself, and typically moves a centre by 0.1 eV, or by 0.3 for an early metal's d and 0.7 for a metal's p."}, "notes": ["Our DFT code projects the states on free atoms' orbitals, made orthogonal by Löwdin's method, and our own script averages over energy, so counts and shares are approximate.", "A shell's centre is the mean energy of the middle 80% of its filled states, over all its element's atoms, and its marks are the means around their 10% and 90% points. Its count includes its share of the bonds, so a formally empty shell has one too.", "What a shell has below the lowest energy that is counted, as in the 2s bands of N, O and F, is left out, so its count can be short.", "Energies are from the Fermi level, and states are counted down to −12 eV. A shell may have gaps between its marks, so its centre is a mean and needn't be a level. Weight in a distant band can pull a mark far out, and the centre too.", "Densities of states are of both spins, and are converged to about 5%, except beside narrow peaks and in dips. Those at the Fermi level are averaged over about 0.1 eV, so beside a steep edge they take in its tail.", "The rest of the states lies in shells that aren't named, such as most elements' outer s, or in no orbital, as between the atoms. Most metals' empty p shells aren't projected on, so their neighbours' counts and shares take in part of that weight.", "The d shells of Y and Sc are wide enough to take in part of the neighbours' states, so their weight in the filled states and at the Fermi level can be too high."], "caution": "The crystal's structure or ground state is in some doubt; see the notes after the results.", "values": {"filled_shells": {"Y 4d": {"electrons_per_atom": 1.9, "centre_eV": -2.47, "lower_mark_eV": -6.6, "upper_mark_eV": -0.3}, "Sc 3d": {"electrons_per_atom": 1.7, "centre_eV": -3.02, "lower_mark_eV": -6.0, "upper_mark_eV": -0.9}, "Si 3p": {"electrons_per_atom": 3.4, "centre_eV": -2.34, "lower_mark_eV": -3.8, "upper_mark_eV": -1.4}, "N 2p": {"electrons_per_atom": 4.2, "centre_eV": -4.36, "lower_mark_eV": -5.3, "upper_mark_eV": -3.1}}, "states_at_the_fermi_level_per_eV_per_atom": 0.62, "mean_states_per_eV_per_atom_in_ranges_from_the_fermi_level": {"−1.5 to 0 eV": 0.22, "−0.3 to 0 eV": 0.38, "0 to 0.3 eV": 0.68, "0 to 1.5 eV": 0.67}, "shares_at_the_fermi_level_percent": {"Y 4d": 43, "Sc 3d": 40, "Si 3p": 8, "N 2p": 2, "the rest": 7}, "states_at_the_fermi_level_per_eV_per_atom_of_its_element": {"Y 4d": 0.93, "Sc 3d": 0.87, "Si 3p": 0.16, "N 2p": 0.066}}, "structure": {"cell": {"a": 4.279, "c": 15.11}, "sites": [["Y", "4e", 0, 0, 0.1678], ["Sc", "4c", 0, 0.5, 0], ["Si", "4e", 0, 0, 0.3677], ["N", "2a", 0, 0, 0]], "relaxed_in": "r²SCAN", "starting_structure": "a guess, made by putting other elements into another crystal's structure, and relaxing or resizing it with learned potentials"}, "ground_state": {"method": "r²SCAN", "program": "our DFT code", "energy_above_hull_meV_per_atom": 0, "magnetic_order": "ferromagnetic", "kind_of_order_is_decided_in_this_method": false}, "notes_on_the_results": {"notes": ["Within 1.5 eV of the Fermi level the density of states, per eV and atom and averaged over about 0.1 eV, is highest (0.82) at +0.35 eV. Within 1.5 eV of the Fermi level it is lowest (0.060) at −0.55 eV.", "The remaining notes are on the crystal's structure and ground state.", "The magnetic order is undecided, since the lowest states are too close to rank with confidence. DFT often gives a metal weak moments that the real one lacks, so this one's may not be real."]}, "run_times": {"this_property": ["Our DFT code, r²SCAN single point with density of states (7 atoms, 9×9×9 k-mesh, 16×16×16 k-mesh for the density of states, spin-polarised): 34 s on 16 vCPUs (Intel Xeon)."]}}